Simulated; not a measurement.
{"title": "Ordered monolayers of R–COOH (R = dodecyl) on bare Pd(111)", "method": "Plane-wave PAW DFT in VASP 6.6.1, at 0 K with no vibrations. rev-vdW-DF2 relaxed the structures, and r²SCAN+rVV10, optB88-vdW and BEEF-vdW are single points on those. The three vdW-DFs use VASP's recommended PAW datasets at 500 eV, and r²SCAN+rVV10 harder ones at 600 eV. The single points have real-space projectors, a dipole correction and on a metal a finer mesh of k-points than the relaxations. Smearing is Gaussian, of 0.15 eV on a metal and otherwise 0.03, and energies are extrapolated to none. At each density, rigid molecules with extended chains were packed from random starts, the learned potential PET-MAD-S with D3 relaxed and varied the best of those, and DFT relaxed the lowest few. The free molecule is the lowest of up to four conformers, with its chain extended. Where a layer seemed to lie too high it had a further start, which was built from a like layer with another tail or on a like face, or came from a longer search on the potential.", "known_errors": "This kind of calculation missed our marks against measured monolayers, each of which was compared at its measured density, or else at the one with the lowest energy per molecule. For 33 layers the change of work function was off by 0.5 to 0.6 eV (69 to 87%, by the functional), mostly too negative, which is about as poor as guessing one value. Only 8 of those were measured from a clean face, and there rev-vdW-DF2 was off by 0.4 eV (56%). The tilts of 22 were off by 23° (109%), mostly too large. The thicknesses of 13 were off by 18%, and the densities of 18 by 19%, both mostly too small. The energies are unchecked. A second, harder search of 55 random layers found a packing over 0.1 eV lower for 3 of them, by up to 0.3 eV (16%). It moved their changes of work function, which depend strongly on the packing, by about 0.14 eV (12%) on average, and by up to 1.6 eV. Finer k-points moved 16 layers' energies by at most 0.02 eV (0.3% on average). The layer is a perfect crystal with at most three molecules in its cell, on a flat face. So small a cell can space the heads unevenly, which overstates a layer's crowding. A real layer has disordered chains, domains and pinholes, and may rebuild the face, as thiolates do on Cu, Ag and Au by binding adatoms. The search started from the stated form of the head, with acidic protons free to move, so another form may be lower. No barrier to forming the layer, or to its falling apart, was calculated. The energies leave out the entropy that a gas loses on binding, and any solvent, so they don't by themselves say which density forms. ", "face": {"name": "bare Pd(111)", "made": "The slab was cut from the bulk crystal, with 4 atomic layers. The lowest 2 are held at the bulk's places. It keeps the lattice constants of r²SCAN+rVV10, and was relaxed again in each layer's own cell.", "caveat": "r²SCAN+rVV10 makes this slab magnetic, which is probably an artefact of the functional, and an adsorbate that quenches its moments pays for that. The values here are with no spin."}, "molecule": {"formula": "C₁₃H₂₆O₂", "smiles": "OC(=O)CCCCCCCCCCCC", "R": "dodecyl"}, "equation": "R–COOH → RCOO* + ½ H₂", "notation": "* marks what is on the face, and a negative energy is downhill from the clean face and the gas. A tilt is from the face's normal, and the thickness runs from the clean face's highest atom to each molecule's highest, both other than H, and is averaged over the cell's molecules. The change of work function is that of the vacuum level over the face, against that under the slab.", "layers": [{"molecules_per_nm²": 5.09, "area_per_molecule_Å²": 19.7, "molecules_in_the_cell": 1, "k_points": "10×10", "energy_of_the_equation_per_molecule_eV": {"rev-vdW-DF2": -1.16, "r²SCAN+rVV10": -1.32, "optB88-vdW": -1.66, "BEEF-vdW": -0.52}, "energy_per_area_in_rev-vdW-DF2_eV_per_nm²": -5.9, "change_of_work_function_eV": {"rev-vdW-DF2": -1.45, "r²SCAN+rVV10": -1.34, "optB88-vdW": -1.39, "BEEF-vdW": -1.21}, "work_function_of_the_clean_slab_eV": {"rev-vdW-DF2": 5.6, "r²SCAN+rVV10": 5.34, "optB88-vdW": 5.59, "BEEF-vdW": 5.48}, "tilt_of_each_tail_degrees": [31], "thickness_Å": 15.9, "gauche_bonds_within_the_cell's_tails": 0, "each_molecule's_bonds_to_the_face_Å": ["O–Pd 2.09, O–Pd 2.10"], "packings_relaxed_with_the_potential": 56, "DFT's_other_packings_above_it_eV_per_molecule": [0.0, 0.03]}, {"molecules_per_nm²": 4.36, "area_per_molecule_Å²": 22.9, "molecules_in_the_cell": 2, "k_points": "4×9", "energy_of_the_equation_per_molecule_eV": {"rev-vdW-DF2": -1.24, "r²SCAN+rVV10": -1.43, "optB88-vdW": -1.73, "BEEF-vdW": -0.72}, "energy_per_area_in_rev-vdW-DF2_eV_per_nm²": -5.4, "change_of_work_function_eV": {"rev-vdW-DF2": -1.21, "r²SCAN+rVV10": -1.11, "optB88-vdW": -1.16, "BEEF-vdW": -0.98}, "work_function_of_the_clean_slab_eV": {"rev-vdW-DF2": 5.56, "r²SCAN+rVV10": 5.34, "optB88-vdW": 5.58, "BEEF-vdW": 5.47}, "tilt_of_each_tail_degrees": [41, 40], "thickness_Å": 14.3, "gauche_bonds_within_the_cell's_tails": 0, "each_molecule's_bonds_to_the_face_Å": ["O–Pd 2.10, O–Pd 2.12", "O–Pd 2.07, O–Pd 2.11"], "packings_relaxed_with_the_potential": 80, "DFT's_other_packings_above_it_eV_per_molecule": [0.03, 0.08, 0.26]}, {"molecules_per_nm²": 3.81, "area_per_molecule_Å²": 26.2, "molecules_in_the_cell": 1, "k_points": "8×9", "energy_of_the_equation_per_molecule_eV": {"rev-vdW-DF2": -1.23, "r²SCAN+rVV10": -1.4, "optB88-vdW": -1.72, "BEEF-vdW": -0.76}, "energy_per_area_in_rev-vdW-DF2_eV_per_nm²": -4.7, "change_of_work_function_eV": {"rev-vdW-DF2": -1.03, "r²SCAN+rVV10": -0.94, "optB88-vdW": -0.99, "BEEF-vdW": -0.82}, "work_function_of_the_clean_slab_eV": {"rev-vdW-DF2": 5.6, "r²SCAN+rVV10": 5.33, "optB88-vdW": 5.58, "BEEF-vdW": 5.46}, "tilt_of_each_tail_degrees": [48], "thickness_Å": 13.0, "gauche_bonds_within_the_cell's_tails": 0, "each_molecule's_bonds_to_the_face_Å": ["O–Pd 2.09, O–Pd 2.11"], "packings_relaxed_with_the_potential": 77, "DFT's_other_packings_above_it_eV_per_molecule": [0.0, 0.12]}], "between_the_densities": {"molecules_per_nm²_with_the_lowest_energy_per_molecule": {"rev-vdW-DF2": 4.36, "r²SCAN+rVV10": 4.36, "optB88-vdW": 4.36, "BEEF-vdW": 3.81}, "one_density_is_within_0.05_eV_of_the_lowest_in_every_method": true, "energy_of_each_added_molecule_eV": {"from 3.81 to 4.36 per nm²": {"rev-vdW-DF2": -1.3, "r²SCAN+rVV10": -1.6, "optB88-vdW": -1.8, "BEEF-vdW": -0.4}, "from 4.36 to 5.09 per nm²": {"rev-vdW-DF2": -0.6, "r²SCAN+rVV10": -0.7, "optB88-vdW": -1.2, "BEEF-vdW": 0.6}}, "note": "An added molecule's energy is a small difference between two layers, which magnifies their errors several times."}, "structure_of_one_layer": {"molecules_per_nm²": 5.09, "cell_Å": [[-4.126, 2.382, 0.0], [-0.0, -4.765, 0.0], [0.0, 0.0, 42.0]], "atoms_Å": ["Pd -1.38 -0.79 1.00 held", "Pd 0.00 -1.59 3.25 held", "Pd -2.75 -0.00 5.48", "Pd -1.36 -0.81 7.71", "Pd -2.75 -3.18 1.00 held", "Pd -1.38 -3.97 3.25 held", "Pd -4.11 -2.37 5.51", "Pd -2.73 1.57 7.80", "Pd 0.00 -3.18 1.00 held", "Pd -2.75 -1.59 3.25 held", "Pd -1.38 -2.40 5.51", "Pd -4.10 -0.82 7.79", "O -2.90 1.41 9.88", "C -3.57 0.47 10.43", "O -4.06 -0.56 9.86", "C -3.87 0.64 11.91", "C -4.12 -0.66 12.67", "C -4.62 -0.40 14.09", "C -4.91 -1.68 14.88", "C -5.47 -1.41 16.28", "C -5.77 -2.68 17.06", "C -6.34 -2.42 18.46", "C -6.64 -3.68 19.25", "C -7.20 -3.41 20.64", "C -7.49 -4.66 21.46", "C -8.06 -4.35 22.85", "C -8.31 -5.59 23.70", "H -3.05 1.23 12.36", "H -4.77 1.28 11.95", "H -4.85 -1.26 12.11", "H -3.18 -1.25 12.70", "H -5.55 0.21 14.04", "H -3.89 0.21 14.65", "H -3.98 -2.27 14.96", "H -5.62 -2.30 14.31", "H -4.75 -0.79 16.85", "H -6.39 -0.80 16.20", "H -4.85 -3.28 17.16", "H -6.48 -3.31 16.49", "H -7.27 -1.82 18.36", "H -5.64 -1.78 19.03", "H -7.35 -4.31 18.68", "H -5.71 -4.28 19.34", "H -8.13 -2.81 20.55", "H -6.49 -2.77 21.20", "H -8.20 -5.31 20.91", "H -6.57 -5.26 21.57", "H -7.36 -3.68 23.38", "H -9.00 -3.79 22.73", "H -8.73 -5.33 24.68", "H -7.37 -6.14 23.88", "H -9.01 -6.28 23.20"]}, "run_times": ["rev-vdW-DF2 relaxation of a molecule in VASP, with the learned potential PET-MAD-S choosing the steps, 2 runs (41 atoms): 335 to 336 s each on 32 vCPUs (AMD EPYC).", "single points of a molecule in VASP, in rev-vdW-DF2, optB88-vdW, BEEF-vdW (41 atoms): 373 s on 32 vCPUs (AMD EPYC).", "single points of a molecule in VASP, in r²SCAN+rVV10 (41 atoms): 443 s on 32 vCPUs (AMD EPYC).", "rev-vdW-DF2 relaxation of a molecule in VASP, with the learned potential PET-MAD-S choosing the steps (2 atoms): 160 s on 8 vCPUs (AMD EPYC).", "single points of a molecule in VASP, in rev-vdW-DF2, optB88-vdW, BEEF-vdW (2 atoms): 206 s on 8 vCPUs (AMD EPYC).", "single points of a molecule in VASP, in r²SCAN+rVV10 (2 atoms): 183 s on 8 vCPUs (AMD EPYC).", "search over packings with the learned potential PET-MAD-S and D3, 2 runs (52 to 56 atoms): 187 to 212 s each on 16 vCPUs (Intel Xeon).", "rev-vdW-DF2 relaxation in VASP, with the learned potential PET-MAD-S choosing the steps, 10 runs (52 to 108 atoms): 1,103 to 20,526 s each on 32 vCPUs (AMD EPYC, Intel Xeon).", "rev-vdW-DF2 relaxation in VASP, with the learned potential PET-MAD-S choosing the steps, 8 runs (12 to 28 atoms): 430 to 2,091 s each on 16 vCPUs (AMD EPYC, Intel Xeon).", "single points in VASP, in rev-vdW-DF2, optB88-vdW, BEEF-vdW, 5 runs (52 to 108 atoms): 1,808 to 4,257 s each on 32 vCPUs (AMD EPYC, Intel Xeon).", "single points in VASP, in r²SCAN+rVV10, 6 runs (12 to 108 atoms): 2,247 to 11,410 s each on 32 vCPUs (AMD EPYC, Intel Xeon).", "single points in VASP, in rev-vdW-DF2, with spin, 3 runs (52 to 108 atoms): 500 to 1,774 s each on 32 vCPUs (AMD EPYC, Intel Xeon).", "single points in VASP, in rev-vdW-DF2, optB88-vdW, BEEF-vdW, 5 runs (12 to 28 atoms): 1,532 to 3,373 s each on 16 vCPUs (AMD EPYC, Intel Xeon).", "search over packings with the learned potential PET-MAD-S and D3 (108 atoms): 554 s on 32 vCPUs (Intel Xeon)."]}